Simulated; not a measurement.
{"formula": "Fr2GaAlSe4", "space_group": "C2", "property": "orbital make-up of the electronic states", "method": {"name": "r²SCAN+rVV10, with Löwdin's projections of the states", "program": "our DFT code", "known_error": "In our tests on 61 crystals, our DFT code and VASP agreed within 0.05 eV on a centre and 1 point on a share nine times in ten, but another choice of orbitals often changes a share by 10 to 60% of itself, and typically moves a centre by 0.1 eV, or by 0.3 for an early metal's d and 0.7 for a metal's p."}, "notes": ["Our DFT code projects the states on free atoms' orbitals, made orthogonal by Löwdin's method, and our own script averages over energy, so counts and shares are approximate.", "A shell's centre is the mean energy of the middle 80% of its filled states, over all its element's atoms, and its marks are the means around their 10% and 90% points. Its count includes its share of the bonds, so a formally empty shell has one too.", "Energies are from the valence-band top, and states are counted down to −17 eV. A shell may have gaps between its marks, so its centre is a mean and needn't be a level. Weight in a distant band can pull a mark far out, and the centre too.", "The shares of the highest filled and the lowest empty state are means over any states that are degenerate with them. Those within 0.3 eV can differ, since a flatter band nearby can outweigh that state.", "The rest of the states lies in shells that aren't named, such as most elements' outer s, or in no orbital, as between the atoms. At the lowest empty state it is so large that the named shells are a poor description. Most metals' empty p shells aren't projected on, so their neighbours' counts and shares take in part of that weight.", "These states are calculated without spin–orbit coupling, which would split Se 4p.", "The remaining notes are on the crystal's structure and ground state.", "Nearly all the compounds of Fr from which the hull is built are copies of like elements' compounds, so a missing competing phase is likelier than usual.", "The gap in r²SCAN+rVV10 is typically 20 to 30% too narrow, by our tests."], "structure": {"cell": {"a": 7.674, "b": 12.782, "c": 6.119, "beta": 113.32}, "sites": [["Fr", "2a", 0, 0, 0], ["Fr", "2b", 0, 0.2859, 0.5], ["Ga", "2a", 0, 0.641, 0], ["Al", "2b", 0, 0.6453, 0.5], ["Se", "4c", 0.1845, 0.5396, 0.3472], ["Se", "4c", 0.1838, 0.7471, 0.8427]], "relaxed_in": "r²SCAN+rVV10", "starting_structure": "a guess, made by putting other elements into another crystal's structure, with its cell estimated from like compounds, by learned potentials and a fit to DFT's volumes"}, "values": {"filled_shells": {"Ga 4s": {"electrons_per_atom": 1.0, "centre_eV": -6.62, "lower_mark_eV": -12.9, "upper_mark_eV": -4.9}, "Ga 4p": {"electrons_per_atom": 1.8, "centre_eV": null, "lower_mark_eV": null, "upper_mark_eV": -1.5}, "Al 3p": {"electrons_per_atom": 1.7, "centre_eV": null, "lower_mark_eV": null, "upper_mark_eV": -1.5}, "Se 4p": {"electrons_per_atom": 4.8, "centre_eV": -1.56, "lower_mark_eV": -4.3, "upper_mark_eV": -0.3}}, "shares_within_0.3_eV_of_the_valence_band_top_percent": {"Se 4p": 97, "the rest": 3}, "shares_within_0.3_eV_of_the_conduction_band_bottom_percent": {"Ga 4s": 33, "Se 4p": 25, "Al 3p": 4, "Ga 4p": 1, "the rest": 37}, "shares_of_the_highest_filled_state_percent": {"Se 4p": 99, "the rest": 1}, "shares_of_the_lowest_empty_state_percent": {"Se 4p": 15, "Ga 4s": 14, "the rest": 71}}, "ground_state": {"method": "r²SCAN+rVV10", "program": "our DFT code", "energy_above_hull_meV_per_atom": 2, "magnetic_order": "none"}, "notes_on_the_results": {"notes": ["Part of Ga 4p lies far down, among the s bands, which pull its lower mark down to −12.0 eV, and can pull its centre too, which comes out at −5.25 eV, so neither is given as a value.", "Part of Al 3p lies far down, among the s bands, which pull its lower mark down to −12.2 eV, and can pull its centre too, which comes out at −5.57 eV, so neither is given as a value."]}, "run_times": {"this_property": ["Our DFT code, r²SCAN+rVV10 single point with density of states (8 atoms, 80 k-points, 810-point k-mesh for the density of states): 95 s on 16 vCPUs (Intel Xeon)."]}}